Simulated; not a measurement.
{"material": "Fm-3m TiC(100) on P-4m2 Si₃Ge(112) [diamond structure (110)]", "family": "metals on semiconductors and insulators", "design": {"substrate": "Si3Ge", "film": "TiC", "fit": 1}, "method": "One abrupt interface between two stoichiometric slabs in vacuum, at 0 K, with the film strained to the substrate. Indices are on the axes of each space group's standard setting. Each crystal was relaxed beforehand in r²SCAN+rVV10 in VASP. The learned potential PET-MAD ranked its faces and endings, and with D3 chose the arrangement, and but for magnetic metals and some other magnets set the film's thinning and inner displacements and each slab's far face, which DFT holds as they are. r²SCAN+rVV10 in our DFT code (PAW, 480 eV, dipole correction) relaxed up to 6 Å on each side of the interface, and the same atoms of each slab alone, for up to three pairs of endings. The values are those of the pair with the highest work of separation less the cost of its two cuts, which is the potential's less what the bare slabs gain in DFT. Band edges are those of the unstrained bulk crystals in HSE06, plus any spin–orbit shift from r²SCAN in VASP, lined up by the atoms' potentials in each slab's middle, and followed to the interface along any field there.", "check_against_measurements": {"summary": "The barriers were compared with published measurements on 249 pairs, whatever face was measured and with a pair's two barriers related by its measured gap, and were 0.45 eV off for electrons and 0.53 for holes (root mean square), with the largest misses on wide gaps. Their differences between two substrates under one metal beat predicting none, though for electrons only narrowly without the gaps of over 5 eV, but those between two metals on one substrate didn't: they were 0.44 eV off against 0.38, though 70% of those measured at 0.2 eV or more had the right sign. The works were compared with those of 62 pairs, mostly from liquid drops on ceramics or glass and then raised by 28% (the median by which the solid metals' calculated surface energies exceed their liquids' measured surface tensions), and were 0.76 J/m² too high on average, most of all on nitrides, SiC and diamond, and their differences were worse than predicting none (1.04 against 0.54 J/m²). The dipole is unchecked. Where two metals' barriers were calculated to differ by 0.65 eV or more, the measured difference was typically a third of that, so a ranking of metals is the calculation's, and may not hold in real contacts. The 25 electron barriers that were calculated at 0.6 eV or less, with 1.5 eV or more for holes, were 0.5 eV too low on average. About a fifth of the library was added after this comparison: most of its magnets, ordered alloys and semimetals, every crystal of over 24 atoms, and those with Pr, Nd or a noble gas. Eleven electron barriers with those metals, seven of them Cr's, were then 0.77 eV off, or 0.43 without Cr on BN, which was 2.2 eV too low. Three more were stopped unfinished.", "properties": {"electron barrier": {"bar": "missed, with an error in a change of substrate of 0.63 eV, against a bar of 0.40 and 1.31 for predicting no change", "least_change_taken_as_resolved": "0.65 eV"}, "hole barrier": {"bar": "missed, with an error in a change of substrate of 0.80 eV, against a bar of 0.40 and 1.71 for predicting no change", "least_change_taken_as_resolved": "0.8 eV"}}, "failed": {"a barrier's change between two metals on one substrate": "an error of 0.44 eV, against a bar of 0.40 and 0.38 for predicting no change", "work of separation": "an error in a change of 1.04 J/m², against a bar of 0.45 and 0.54 for predicting no change"}}, "warnings": ["Si₃Ge is a small ordered cell, which stands for a crystal whose mixed atoms are usually disordered. Its gap and band edges may differ from a random one's by a few tenths of an eV.", "Nothing tests how far the two crystals would react in time, or whether this interface could be grown. Other faces, endings or oxygen contents can give very different values."], "caution": "Some of these results are doubtful; see the notes after them.", "substrate": {"formula": "Si3Ge", "space_group": "P-4m2", "lattice_lengths_A": [3.868, 3.868, 5.496], "face": "(112)", "cells_in_the_ending": 1, "outer_planes_before_relaxing": "Si₃Ge, Si₃Ge at 2.0 Å", "on_the_relaxed_bare_face": "each element's outermost atom lies at a depth of 0.0 Å for Ge and 0.2 Å for Si", "hse06_gap_eV": 0.82, "r2scan_rvv10_gap_without_spin_orbit_coupling_eV": 0.47, "spin_orbit_coupling_included": true, "bare_ionisation_energy_eV": 5.29, "bare_electron_affinity_eV": 4.47}, "film": {"formula": "TiC", "space_group": "Fm-3m", "lattice_lengths_A": [4.326, 4.326, 4.326], "face": "(100)", "cells_in_the_ending": 1, "outer_planes_before_relaxing": "TiC, TiC at 2.2 Å", "on_the_relaxed_bare_face": "each element's outermost atom lies at a depth of 0.0 Å for C and 0.1 Å for Ti", "note": "The lattice lengths are the unstrained crystal's, and the bare levels the strained film's.", "bare_work_function_eV": 4.58}, "fit": "9 cells of TiC(100) on 2 of Si₃Ge(112), with [011] along [20-1], in 84.8 Å² and 212 atoms; the film is strained by +3.4% and −2.6% in the plane and −0.1% along its normal", "values": {"electron_barrier_eV": -0.03, "hole_barrier_eV": 0.86, "work_of_separation_J_per_m2": 2.27, "shortest_distance_across_A": 1.87, "interface_dipole_eV": 0.15}, "standard_errors": {"electron_barrier_eV": 0.2, "hole_barrier_eV": 0.2, "interface_dipole_eV": 0.2}, "definitions": {"electron_barrier_eV": "The substrate's conduction edge less the Fermi level.", "hole_barrier_eV": "The Fermi level less the substrate's valence edge.", "work_of_separation_J_per_m2": "The energy to part the interface into two relaxed slabs, with the film still strained.", "shortest_distance_across_A": "The shortest distance between an atom of the substrate and one of the film.", "interface_dipole_eV": "How far joining raises the film's levels against the substrate's, from where a common vacuum level puts them.", "standard_errors": "Rough allowances for tied endings, a field in a slab, charge in r²SCAN's bands or a semimetal's gap on the k-mesh. They aren't statistical, and leave out the method's own error."}, "search": ["the learned potential PET-MAD, with D3's dispersion, relaxed 32 placings, and has a work of separation of 2.77 J/m² for this one", "Si₃Ge ends, before relaxing and in one cell of its face, in Si₃Ge, Si₃Ge at 2.0 Å", "TiC ends, before relaxing and in one cell of its face, in TiC, TiC at 2.2 Å", "Si₃Ge's indices are on its ordered cell's axes, and its (112) is the (110) face of its parent diamond structure", "the far face of Si₃Ge, away from the interface, is capped with hydrogen, which the count of atoms includes"], "other_endings": [], "bonding": "shortest distance across 1.87 Å (C–Si, the film's atom first); contacts within 1.17 times their covalent radii and 0.7 Å of both atoms' shortest: C–Si 7.1 per nm² at 1.87–1.92 Å, C–Ge 2.4 per nm² at 2.01–2.08 Å, Ti–Si 1.2 per nm² at 2.57 Å, Ti–Ge 1.2 per nm² at 2.57 Å", "structure": {"cell_A": [[5.47, 7.754, 0.0], [-5.47, 7.754, 0.0], [0.0, 0.0, 50.4]], "symbols": "Si Ge Si Si Si Ge Si Si Si Ge Si Si Si Ge Si Si Si Ge Si Si Si Ge Si Si Si Ge Si Si Si Ge Si Si Si Ge Si Si Si Ge Si Si Si Ge Si Si Si Ge Si Si H H H H Si Ge Si Si Si Ge Si Si Si Ge Si Si Si Ge Si Si Si Ge Si Si Si Ge Si Si Si Ge Si Si Si Ge Si Si Si Ge Si Si Si Ge Si Si Si Ge Si Si Si Ge Si Si H H H H Ti C Ti C Ti C Ti C Ti C Ti C Ti C Ti C Ti C Ti C Ti C Ti C Ti C Ti C Ti C Ti C Ti C Ti C Ti C Ti C Ti C Ti C Ti C Ti C Ti C Ti C Ti C Ti C Ti C Ti C Ti C Ti C Ti C Ti C Ti C Ti C Ti C Ti C Ti C Ti C Ti C Ti C Ti C Ti C Ti C Ti C Ti C Ti C Ti C Ti C Ti C Ti C Ti C Ti C", "substrate_atoms": 104, "positions_from_the_learned_potential_A": [[1.41, 3.8, 8.83], [2.72, 5.78, 8.85], [-2.75, 9.62, 8.86], [1.35, 7.72, 8.86], [-1.36, 9.61, 10.75], [0.01, 3.82, 10.76], [-0.0, 7.69, 10.78], [-1.37, 13.53, 10.78], [1.37, 7.66, 12.68], [-2.74, 9.63, 12.7], [2.74, 5.75, 12.71], [1.37, 3.84, 12.72], [-1.37, 13.48, 14.62], [0.0, 7.68, 14.64], [0.0, 3.8, 14.64], [-1.37, 9.64, 14.66], [1.37, 3.79, 16.56], [2.74, 5.75, 16.58], [-2.74, 9.63, 16.58], [1.37, 7.71, 16.6], [-1.37, 9.62, 18.5], [-0.0, 3.82, 18.51], [0.0, 7.7, 18.51], [-1.37, 13.54, 18.53], [1.37, 7.69, 20.43], [-2.74, 9.65, 20.45], [2.74, 5.77, 20.45], [1.37, 3.85, 20.47], [-1.37, 13.51, 22.37], [0.0, 7.72, 22.39], [0.0, 3.84, 22.39], [-1.37, 9.68, 22.41], [1.37, 3.83, 24.31], [2.74, 5.79, 24.33], [-2.74, 9.67, 24.33], [1.37, 7.75, 24.35], [-1.34, 9.67, 26.2], [-0.03, 3.81, 26.23], [-0.04, 7.75, 26.23], [-1.36, 13.56, 26.28], [1.3, 7.81, 28.12], [-2.78, 9.65, 28.07], [2.58, 5.89, 28.05], [1.39, 3.87, 28.12], [3.61, 5.97, 30.08], [-5.07, 7.49, 30.0], [0.24, 3.75, 30.11], [-1.63, 9.78, 30.12], [0.53, 3.8, 7.62], [3.62, 5.8, 7.61], [-1.89, 9.59, 7.64], [0.48, 7.72, 7.65], [1.41, 11.55, 8.83], [-2.75, 5.78, 8.85], [2.72, 9.62, 8.86], [-4.12, 7.72, 8.86], [4.11, 9.61, 10.75], [0.01, 11.57, 10.76], [-0.0, 15.44, 10.78], [-1.37, 5.77, 10.78], [-4.1, 7.66, 12.68], [2.73, 9.63, 12.7], [-2.73, 5.75, 12.71], [1.37, 11.59, 12.72], [-1.37, 5.72, 14.62], [0.0, 15.44, 14.64], [-0.0, 11.56, 14.64], [4.1, 9.64, 14.66], [1.37, 11.55, 16.56], [-2.74, 5.75, 16.58], [2.74, 9.63, 16.58], [-4.1, 7.71, 16.6], [4.1, 9.62, 18.5], [0.0, 11.58, 18.51], [0.0, 15.45, 18.51], [-1.37, 5.78, 18.53], [-4.1, 7.69, 20.43], [2.74, 9.65, 20.45], [-2.74, 5.77, 20.45], [1.37, 11.61, 20.47], [-1.37, 5.76, 22.37], [0.0, 15.47, 22.39], [0.0, 11.6, 22.39], [4.1, 9.68, 22.41], [1.37, 11.58, 24.31], [-2.74, 5.79, 24.33], [2.74, 9.67, 24.33], [-4.1, 7.75, 24.35], [4.06, 9.63, 26.3], [0.05, 11.61, 26.33], [-0.02, 15.47, 26.24], [-1.34, 5.77, 26.28], [-3.94, 7.57, 27.99], [2.76, 9.67, 28.35], [-2.65, 5.67, 28.2], [1.31, 11.64, 28.4], [-1.3, 5.58, 30.12], [-0.1, 7.85, 30.05], [-0.38, 11.87, 30.11], [-1.03, 1.66, 30.13], [0.53, 11.55, 7.62], [-1.85, 5.8, 7.61], [3.58, 9.59, 7.64], [-4.99, 7.72, 7.65], [-2.2, 9.76, 42.69], [-0.08, 10.19, 42.79], [-0.08, 10.19, 40.61], [-2.2, 9.76, 40.63], [-2.2, 9.76, 38.47], [-0.08, 10.19, 38.48], [-0.08, 10.19, 36.33], [-2.21, 9.76, 36.3], [-2.2, 9.76, 34.19], [-0.08, 10.18, 34.18], [0.01, 10.19, 32.17], [-2.21, 9.75, 31.88], [0.83, 3.73, 42.69], [-2.51, 11.91, 42.79], [-2.51, 11.91, 40.61], [0.84, 3.73, 40.63], [0.84, 3.73, 38.47], [-2.51, 11.91, 38.48], [-2.51, 11.91, 36.33], [0.84, 3.73, 36.3], [0.83, 3.74, 34.18], [-2.51, 11.91, 34.12], [-2.5, 11.89, 32.1], [0.84, 3.75, 31.87], [-1.6, 5.45, 42.69], [0.53, 5.88, 42.79], [0.53, 5.88, 40.61], [-1.6, 5.45, 40.63], [-1.6, 5.45, 38.47], [0.53, 5.88, 38.48], [0.53, 5.88, 36.33], [-1.6, 5.46, 36.31], [-1.6, 5.47, 34.18], [0.54, 5.88, 34.12], [0.57, 5.9, 32.09], [-1.63, 5.48, 31.95], [-4.03, 7.17, 42.69], [-1.9, 7.6, 42.79], [-1.9, 7.6, 40.61], [-4.03, 7.17, 40.63], [-4.03, 7.17, 38.47], [-1.9, 7.6, 38.48], [-1.9, 7.61, 36.33], [-4.03, 7.18, 36.3], [-4.04, 7.18, 34.22], [-1.91, 7.61, 34.12], [-1.94, 7.6, 32.1], [-4.08, 7.21, 31.79], [4.48, 8.9, 42.69], [-4.33, 9.33, 42.79], [-4.33, 9.33, 40.61], [4.48, 8.9, 40.63], [4.48, 8.9, 38.47], [-4.33, 9.33, 38.48], [-4.33, 9.34, 36.33], [4.48, 8.9, 36.32], [4.47, 8.91, 34.2], [-4.34, 9.33, 34.12], [1.11, 1.59, 32.1], [4.43, 8.94, 31.98], [2.05, 10.62, 42.69], [-1.29, 3.3, 42.79], [-1.29, 3.3, 40.61], [2.05, 10.62, 40.63], [2.05, 10.62, 38.47], [-1.29, 3.3, 38.48], [-1.29, 3.3, 36.33], [2.05, 10.62, 36.32], [2.05, 10.62, 34.22], [-1.29, 3.31, 34.18], [-1.38, 3.3, 32.17], [2.05, 10.62, 32.01], [-0.38, 12.34, 42.69], [1.75, 12.77, 42.79], [1.75, 12.77, 40.61], [-0.38, 12.34, 40.63], [-0.38, 12.34, 38.47], [1.75, 12.77, 38.48], [1.75, 12.78, 36.33], [-0.38, 12.34, 36.32], [-0.37, 12.33, 34.2], [1.74, 12.79, 34.14], [1.73, 12.74, 32.1], [-0.33, 12.31, 31.97], [2.66, 6.31, 42.69], [-0.68, 14.5, 42.79], [-0.68, 14.5, 40.61], [2.66, 6.31, 40.63], [2.66, 6.31, 38.47], [-0.69, 14.5, 38.48], [-0.69, 14.5, 36.34], [2.66, 6.31, 36.3], [2.67, 6.31, 34.21], [-0.69, 14.5, 34.2], [-0.67, 14.5, 32.22], [2.73, 6.27, 31.74], [0.23, 8.03, 42.69], [2.35, 8.47, 42.79], [2.35, 8.47, 40.61], [0.23, 8.03, 40.63], [0.23, 8.04, 38.47], [2.35, 8.47, 38.48], [2.35, 8.47, 36.33], [0.23, 8.03, 36.31], [0.23, 8.02, 34.19], [2.36, 8.45, 34.14], [2.36, 8.51, 32.1], [0.26, 8.02, 31.99]], "relaxed_positions_A": [[1.41, 3.8, 8.83], [2.72, 5.78, 8.85], [-2.75, 9.62, 8.86], [1.35, 7.72, 8.86], [-1.36, 9.61, 10.75], [0.01, 3.82, 10.76], [-0.0, 7.69, 10.78], [-1.37, 13.53, 10.78], [1.37, 7.66, 12.68], [-2.74, 9.63, 12.7], [2.74, 5.75, 12.71], [1.37, 3.84, 12.72], [-1.37, 13.48, 14.62], [0.0, 7.68, 14.64], [0.0, 3.8, 14.64], [-1.37, 9.64, 14.66], [1.37, 3.79, 16.56], [2.74, 5.75, 16.58], [-2.74, 9.63, 16.58], [1.37, 7.71, 16.6], [-1.37, 9.62, 18.5], [0.0, 3.82, 18.51], [0.0, 7.7, 18.51], [-1.37, 13.54, 18.53], [1.37, 7.69, 20.43], [-2.74, 9.65, 20.45], [2.74, 5.77, 20.45], [1.37, 3.85, 20.47], [-1.37, 13.51, 22.37], [0.0, 7.72, 22.39], [0.0, 3.84, 22.39], [-1.37, 9.68, 22.41], [1.37, 3.83, 24.31], [2.74, 5.79, 24.33], [-2.74, 9.67, 24.33], [1.37, 7.75, 24.35], [-1.34, 9.68, 26.21], [-0.02, 3.81, 26.23], [-0.05, 7.75, 26.23], [-1.35, 13.56, 26.28], [1.3, 7.8, 28.12], [-2.76, 9.67, 28.1], [2.59, 5.88, 28.05], [1.38, 3.87, 28.13], [3.62, 5.95, 30.09], [-5.1, 7.44, 29.99], [0.22, 3.75, 30.13], [-1.6, 9.77, 30.14], [0.53, 3.8, 7.62], [3.62, 5.8, 7.61], [-1.89, 9.59, 7.64], [0.48, 7.72, 7.65], [1.41, 11.55, 8.83], [-2.75, 5.78, 8.85], [2.72, 9.62, 8.86], [-4.12, 7.72, 8.86], [4.11, 9.61, 10.75], [0.01, 11.57, 10.76], [-0.0, 15.44, 10.78], [-1.37, 5.77, 10.78], [-4.1, 7.66, 12.68], [2.73, 9.63, 12.7], [-2.73, 5.75, 12.71], [1.37, 11.59, 12.72], [-1.37, 5.72, 14.62], [0.0, 15.44, 14.64], [0.0, 11.56, 14.64], [4.1, 9.64, 14.66], [1.37, 11.55, 16.56], [-2.74, 5.75, 16.58], [2.74, 9.63, 16.58], [-4.1, 7.71, 16.6], [4.1, 9.62, 18.5], [0.0, 11.58, 18.51], [0.0, 15.45, 18.51], [-1.37, 5.78, 18.53], [-4.1, 7.69, 20.43], [2.74, 9.65, 20.45], [-2.74, 5.77, 20.45], [1.37, 11.61, 20.47], [-1.37, 5.76, 22.37], [0.0, 15.47, 22.39], [0.0, 11.6, 22.39], [4.1, 9.68, 22.41], [1.37, 11.58, 24.31], [-2.74, 5.79, 24.33], [2.74, 9.67, 24.33], [-4.1, 7.75, 24.35], [4.05, 9.63, 26.3], [0.05, 11.61, 26.33], [-0.02, 15.48, 26.25], [-1.33, 5.77, 26.26], [-3.93, 7.6, 28.0], [2.76, 9.66, 28.36], [-2.64, 5.68, 28.19], [1.33, 11.64, 28.39], [-1.31, 5.58, 30.15], [-0.13, 7.82, 30.05], [-0.38, 11.87, 30.13], [-1.01, 1.63, 30.14], [0.53, 11.55, 7.62], [-1.85, 5.8, 7.61], [3.58, 9.59, 7.64], [-4.99, 7.72, 7.65], [-2.21, 9.77, 42.71], [-0.08, 10.2, 42.81], [-0.08, 10.2, 40.63], [-2.21, 9.77, 40.65], [-2.21, 9.77, 38.49], [-0.08, 10.2, 38.5], [-0.09, 10.19, 36.36], [-2.21, 9.77, 36.32], [-2.21, 9.76, 34.22], [-0.08, 10.19, 34.2], [-0.0, 10.19, 32.18], [-2.22, 9.76, 31.91], [0.83, 3.73, 42.71], [-2.51, 11.92, 42.81], [-2.51, 11.92, 40.63], [0.83, 3.74, 40.65], [0.83, 3.74, 38.49], [-2.51, 11.92, 38.5], [-2.52, 11.92, 36.36], [0.83, 3.74, 36.32], [0.83, 3.75, 34.21], [-2.51, 11.92, 34.14], [-2.51, 11.89, 32.12], [0.83, 3.74, 31.91], [-1.6, 5.46, 42.71], [0.53, 5.89, 42.81], [0.53, 5.89, 40.63], [-1.6, 5.46, 40.65], [-1.6, 5.46, 38.49], [0.53, 5.89, 38.5], [0.52, 5.89, 36.35], [-1.6, 5.47, 36.33], [-1.6, 5.47, 34.21], [0.54, 5.89, 34.14], [0.56, 5.91, 32.1], [-1.63, 5.48, 31.98], [-4.03, 7.18, 42.71], [-1.9, 7.61, 42.81], [-1.9, 7.61, 40.63], [-4.03, 7.18, 40.65], [-4.03, 7.18, 38.49], [-1.91, 7.61, 38.5], [-1.9, 7.61, 36.35], [-4.03, 7.19, 36.32], [-4.03, 7.19, 34.24], [-1.91, 7.62, 34.14], [-1.94, 7.61, 32.12], [-4.09, 7.2, 31.8], [4.48, 8.9, 42.71], [-4.34, 9.34, 42.81], [-4.33, 9.34, 40.63], [4.48, 8.91, 40.65], [4.48, 8.91, 38.49], [-4.34, 9.34, 38.5], [-4.33, 9.34, 36.35], [4.48, 8.91, 36.33], [4.48, 8.92, 34.24], [-4.34, 9.34, 34.14], [1.13, 1.6, 32.12], [4.43, 8.95, 32.0], [2.05, 10.63, 42.71], [-1.3, 3.31, 42.81], [-1.3, 3.31, 40.63], [2.05, 10.63, 40.65], [2.05, 10.63, 38.49], [-1.3, 3.31, 38.5], [-1.29, 3.31, 36.36], [2.05, 10.63, 36.34], [2.05, 10.63, 34.26], [-1.3, 3.32, 34.19], [-1.37, 3.31, 32.18], [2.05, 10.63, 32.03], [-0.38, 12.35, 42.71], [1.74, 12.78, 42.81], [1.74, 12.78, 40.63], [-0.38, 12.35, 40.65], [-0.38, 12.35, 38.49], [1.74, 12.78, 38.5], [1.75, 12.79, 36.36], [-0.38, 12.35, 36.33], [-0.38, 12.34, 34.24], [1.74, 12.79, 34.15], [1.73, 12.74, 32.13], [-0.33, 12.32, 31.99], [2.65, 6.32, 42.71], [-0.69, 14.51, 42.81], [-0.69, 14.51, 40.63], [2.66, 6.32, 40.65], [2.65, 6.32, 38.49], [-0.69, 14.51, 38.5], [-0.69, 14.51, 36.36], [2.66, 6.32, 36.32], [2.66, 6.32, 34.24], [-0.69, 14.5, 34.21], [-0.68, 14.51, 32.23], [2.72, 6.29, 31.74], [0.22, 8.04, 42.71], [2.35, 8.48, 42.81], [2.35, 8.48, 40.63], [0.22, 8.04, 40.65], [0.22, 8.04, 38.49], [2.35, 8.47, 38.5], [2.35, 8.47, 36.36], [0.22, 8.04, 36.33], [0.22, 8.03, 34.21], [2.35, 8.47, 34.15], [2.36, 8.52, 32.12], [0.27, 8.03, 32.0]], "largest_force_eV_per_A": 0.028}, "notes_on_the_results": {"known_limit": "Against measurements of liquid metals on crystals with a gap, this method's works of separation did worse than predicting no change. They are those of ideal, clean faces, and can be many times the measured ones, above all on diamond, SiC and nitrides. ", "warnings": ["Alone, the slab of Si₃Ge has states deep in its gap, as a face that isn't fully reconstructed does. Its bare levels, the dipole and the work may therefore be far from a real surface's, and so may the line-up where the crystals hardly bond.", "The Fermi level has reached r²SCAN's own conduction band, whose carriers hold it back, so the barriers are less sure. The edges are read just behind the relaxed atoms.", "A negative barrier's size isn't reliable, since the edges were corrected after the charge had settled, and the k-mesh misses the band's extremum. It means that there is little or no barrier, and that the other is about the gap."]}, "run_times": ["structure search with the learned potential PET-MAD and D3 (212 atoms): 397 s on 16 vCPUs (AMD EPYC).", "r²SCAN+rVV10 potentials and edges of a bulk crystal in our DFT code (4 atoms): 4 s on 16 vCPUs (AMD EPYC).", "HSE06 band edges of a bulk crystal in our DFT code (4 atoms): 7 s on 16 vCPUs (AMD EPYC).", "r²SCAN+rVV10 relaxation of a slab in our DFT code, 3 runs (104 to 212 atoms): 55 to 467 s each on 16 vCPUs (AMD EPYC, Intel Xeon).", "r²SCAN+rVV10 single point of a slab in our DFT code (212 atoms): 300 s on 60 vCPUs (Intel Xeon).", "r²SCAN+rVV10 single point of a slab in our DFT code, 2 runs (104 to 108 atoms): 60 to 81 s each on 16 vCPUs (AMD EPYC, Intel Xeon)."]}